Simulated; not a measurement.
{"title": "Hf dissolved in Ti₂AlN", "series": ["Guests in Ti₂AlN, on the Al site", "Guests in Ti₂AlN, on the Ti site", "Hf in conducting nitrides, on a metal's site"], "method": "Plane-wave PAW DFT in our DFT code, in a neutral periodic cell of the ideal crystal, of fixed size, at 0 K, with no zero-point energy or spin–orbit coupling. The learned potential PET-OMat-S 1.0 proposed starting structures, and gives none of the values. r²SCAN relaxed them with quicker settings: a 2×2×2 k-mesh, a smearing of 0.2 eV, coarser grids, larger cores for a host's late metals, and plane waves that fade out around 390 eV. r²SCAN's energies are single points at those structures, on a 6×6×5 mesh (interpolated from a coarser one) with that cutoff at 510 eV and a search for lower electronic and magnetic states, and are extrapolated from a smearing of 0.1 eV to none. PBEsol, RPBE and optB86b-vdW gave single points on the coarse mesh, with spin only where r²SCAN has moments and with those structures stretched to each one's own lattice, and take r²SCAN's correction for the mesh.", "definitions": "A solution energy is that of putting one guest atom in the crystal, and is positive where that costs energy. The guest comes from hexagonal close-packed Hf. A removed host atom joins its own pure element (hexagonal close-packed Ti; face-centred cubic Al; N₂ gas), so energies for different sites aren't for one equilibrium. A relaxation volume is by how much the defect would swell the crystal at a fixed shape (which the bulk modulus also assumes), from the cell's pressure. The strain energy is roughly what that swelling would take off the solution energy, and hasn't been taken off.", "known_errors": "These solution energies haven't been checked against measurements. In tests, a final mesh 1.6 times as dense moved 9 solution energies by 0.03 eV on average (0.9% of their size, and 0.06 eV at most). Cells of twice the size moved 15 solution energies by 0.05 eV on average (1.4% of their size, and 0.19 eV at most). VASP in our DFT code's place moved 9 solution energies by 0.01 eV on average (0.3% of their size, and 0.03 eV at most).", "host": {"name": "Ti₂AlN", "structure": "layered MAX phase", "space_group": "P6_3/mmc (194)", "r²SCAN lattice constants, Å": [2.977, 2.977, 13.621], "r²SCAN bulk modulus, GPa": 167, "supercell": "128 sites, at least 11.91 Å from their images", "formation energy, eV per atom": {"r²SCAN": -1.3, "PBEsol": -1.29, "RPBE": -1.07, "optB86b-vdW": -1.28}, "r²SCAN mean Bader charges, e": {"Ti": 1.36, "Al": -0.84, "N": -1.88}}, "sites": {"on the Ti site": {"solution energy, eV": {"against pure Ti": {"r²SCAN": 0.49, "PBEsol": 0.49, "RPBE": 0.46, "optB86b-vdW": 0.47}}, "agreement": "r²SCAN, PBEsol, RPBE and optB86b-vdW put it from 0.46 to 0.49 eV, a spread of 6% of r²SCAN's value.", "in r²SCAN": {"guest's nearest atoms' distances, Å": {"N": [2.16, 2.16, 2.17]}, "guest's Bader charge, e": 1.4, "guest's Bader volume, Å³": 13.8, "guest's moment, μB": 0.0, "relaxation volume, Å³": 5.5, "those distances in the perfect crystal, Å": {"N": [2.08, 2.08, 2.08]}, "guest's distance from the site, Å": 0.1, "largest move of a host atom, Å": 0.1, "strain energy of the fixed cell, eV": 0.01, "atoms around the guest (x y z from it, Å)": "N 0.00 1.74 1.28; N 1.51 -0.87 1.28; N -1.51 -0.87 1.28; Al 1.56 0.90 -2.19; Al 0.00 -1.81 -2.19; Al -1.57 0.90 -2.19; Ti 1.49 0.86 2.44; Ti -0.01 -1.73 2.44; Ti -1.50 0.86 2.44; Ti 1.50 -2.60 0.10; Ti -3.00 0.00 0.10; Ti -1.50 -2.60 0.10; Ti -1.50 2.60 0.10; Ti 3.00 0.00 0.10; Ti 1.50 2.60 0.10"}}, "on the Al site": {"solution energy, eV": {"against pure Al": {"r²SCAN": 1.15, "PBEsol": 1.22, "RPBE": 1.2, "optB86b-vdW": 1.22}}, "agreement": "r²SCAN, PBEsol, RPBE and optB86b-vdW put it from 1.15 to 1.22 eV, a spread of 6% of r²SCAN's value.", "in r²SCAN": {"guest's nearest atoms' distances, Å": {"Ti": [2.86, 2.86, 2.86, 2.86, 2.87, 2.87], "Al": [2.98, 2.98, 2.99, 2.99, 2.99, 2.99]}, "guest's Bader charge, e": -0.08, "guest's Bader volume, Å³": 21.1, "guest's moment, μB": 0.0, "relaxation volume, Å³": 5.9, "those distances in the perfect crystal, Å": {"Ti": [2.82, 2.82, 2.82, 2.82, 2.82, 2.82], "Al": [2.98, 2.98, 2.98, 2.98, 2.98, 2.98]}, "guest's distance from the site, Å": 0.01, "largest move of a host atom, Å": 0.04, "strain energy of the fixed cell, eV": 0.01, "atoms around the guest (x y z from it, Å)": "Ti -0.01 1.72 -2.28; Ti 1.49 -0.87 -2.28; Ti -0.01 1.72 2.28; Ti 1.49 -0.87 2.28; Ti -1.50 -0.87 -2.28; Ti -1.50 -0.87 2.28; Al 2.98 -0.05 0.00; Al 1.45 2.60 0.00; Al -1.47 2.60 0.00; Al 1.52 -2.57 0.00; Al -2.99 -0.04 0.00; Al -1.53 -2.57 0.00"}}}, "run_times": ["r²SCAN relaxation of the perfect supercell, in our DFT code (128 atoms): 70 s on 16 vCPUs (AMD EPYC).", "r²SCAN single points at the full cutoff, on the fine mesh with a search for lower electronic states, and on the coarse mesh, in our DFT code (128 atoms): 373 s on 32 vCPUs (AMD EPYC).", "single points in PBEsol, RPBE, optB86b-vdW, in our DFT code (128 atoms): 147 s on 8 vCPUs (AMD EPYC).", "relaxations of a reference crystal or molecule in each functional, in our DFT code, 10 runs (1 to 8 atoms): 6 to 39 s each on 8 vCPUs (AMD EPYC, Intel Xeon).", "a search for single sites' forms with the learned potential PET-OMat-S 1.0, which only proposes structures, 2 runs (128 atoms): 89 to 108 s each on 4 vCPUs (AMD EPYC).", "r²SCAN relaxations of one site, in our DFT code, 2 runs (128 atoms): 81 to 118 s each on 8 vCPUs (AMD EPYC 9755).", "r²SCAN single points at the full cutoff, on the fine mesh with a search for lower electronic states, and on the coarse mesh, in our DFT code, 2 runs (128 atoms): 39 to 43 s each on one H100.", "single points in PBEsol, RPBE, optB86b-vdW, in our DFT code, 2 runs (128 atoms): 11 s each on one H100."]}